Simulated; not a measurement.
{"series": "The size of Tc on a site of Ge in crystals with a gap, at the charge 0", "what_changes": "the host", "about": "These values are gathered from the members' own records, and the series may have further members that aren't given here. A pair of members is compared in the methods that have both. The methods disagree on it if two put it in opposite orders, each by more than any stated margin, and it's otherwise too close to tell if one is within that margin. Signs are counted likewise. A percentage is null where the mean size is within the margin. Agreement between methods doesn't show that they're right.", "quantities": [{"quantity": "the relaxation volume, in Å³", "methods_and_checks": ["Plane-wave PAW DFT, from supercells' stresses, with each method on its own lattice. Against measurements, and as a share of their mean size, HSE06 missed the volumes of 12 dopants in Si, Ge, GaAs and diamond by 20% on average, the pressure shifts of 16 levels in Si, Ge, GaAs and InP by 19%, and the traceless dipoles of 6 defects in Si and diamond by 26%, with every clear sign right. Most of those levels' shifts are largely the band's own. No other host was checked, and so no oxide or nitride."], "members": [{"member": "germanium", "note": "This volume may depend on the supercell.", "DD-r²SCAN": 0.0}, {"member": "rutile GeO2", "HSE06": 5.6, "DD-r²SCAN": 5.9, "r²SCAN": 5.9}]}]}